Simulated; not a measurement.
{"formula": "Y10Mg3Ni", "space_group": "P6_3/mmc", "property": "Bader charges", "method": {"name": "r²SCAN, with Bader's analysis of the density", "program": "our DFT code", "known_error": "In our tests on over 100 crystals, our DFT code's and VASP's mean charges of an element differed by 0.01 e in the median, and by about 0.3 e at most, in perchlorates, where our DFT code's match a calculation with all the electrons."}, "notes": ["Sites are numbered by element in the order of the structure's list, and are given only where an element's atoms differ by 0.05 e or more.", "A Bader charge is not an oxidation state: in a salt it's usually smaller, and in an alloy it also counts how the atoms share the space.", "Our own script averages the atoms' charges, and gives any maximum of the density on a bond between two like atoms of a non-metal or metalloid to those atoms.", "Electrons between the atoms, as in an electride, count as an atom's unless the density has a maximum there."], "caution": "Some of these results are doubtful; see the notes after them.", "structure": {"cell": {"a": 9.799, "c": 9.902}, "sites": [["Y", "2a", 0, 0, 0], ["Y", "6h", 0.5443, 0.0886, 0.25], ["Y", "12k", 0.2124, 0.4248, 0.0634], ["Mg", "6h", 0.8878, 0.7756, 0.25], ["Ni", "2c", "1/3", "2/3", 0.25]], "relaxed_in": "r²SCAN", "starting_structure": "a guess, made by putting other elements into another crystal's structure, and relaxing or resizing it with learned potentials"}, "values": {"mean_charges_e": {"Y": 0.75, "Mg": null, "Ni": -2.93}, "charges_of_unlike_sites_e": {"Y1": 0.3, "Y2": 0.38, "Y3": 1.01}, "mean_basin_volumes_Å3": {"Y": 26.5, "Mg": 31.4, "Ni": 35.2}, "electrons_outside_the_atoms_per_formula_unit": null}, "ground_state": {"method": "r²SCAN", "program": "our DFT code", "energy_above_hull_meV_per_atom": 19, "magnetic_order": "none"}, "notes_on_the_results": {"notes": ["The density has maxima away from the nuclei, whose 1.65 electrons per formula unit belong to no atom.", "Some are so faint that a small change of the density could remove them. Mg has −0.97 e with them and about −1.22 without, so its charge is not settled.", "The basins leave out 4% of the cell, where the density is under 0.001 electrons per bohr³ or belongs to no atom."]}, "run_times": {"this_property": ["Our DFT code, r²SCAN single point with Bader charges (28 atoms, 5×5×5 k-mesh): 49 s on 16 vCPUs (Intel Xeon)."]}}